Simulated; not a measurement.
{"formula": "Ti3Pt2Si3", "space_group": "Cmcm", "property": "plasma frequency and Fermi velocity", "method": {"name": "r²SCAN", "program": "The DFT code and BoltzTraP2 26.3.1", "known_error": "In our tests on 28 metals, its plasma frequencies missed the measured ones by 13% in the median and were mostly too high, most of all in the magnets Fe and FeSn, at 1.7 and 2.6 times the measured."}, "notes": ["BoltzTraP2 interpolated the bands from 1072 irreducible k-points. The sums over the Fermi surface are at 300 K, without spin–orbit coupling. The plasma frequency is Drude's, unscreened. All electrons are taken to have one mean free path λ, which isn't calculated. Correlations that make electrons heavier are left out."], "values": {"plasma_frequency_eV": 2.78, "rms_fermi_velocity_1e5_m_per_s": 2.87, "resistivity_times_mean_free_path_1e-16_ohm_m2": 19.5, "lowest_plasma_frequency_eV": 2.54, "highest_plasma_frequency_eV": 3.2, "resistivity_times_mean_free_path_along_best_axis_1e-16_ohm_m2": 15.8, "resistivity_times_mean_free_path_along_worst_axis_1e-16_ohm_m2": 22.5}, "structure": {"cell": {"a": 3.808, "b": 10.078, "c": 12.537}, "sites": [["Ti", "4c", 0, 0.1385, 0.25], ["Ti", "8f", 0, 0.44, 0.1215], ["Pt", "8f", 0, 0.2746, 0.5934], ["Si", "4c", 0, 0.8646, 0.25], ["Si", "8f", 0, 0.1001, 0.0427]], "relaxed_in": "r²SCAN", "starting_structure": "a guess, made by putting other elements into a known structure and scaling its cell"}, "ground_state": {"method": "r²SCAN", "program": "dft", "energy_above_hull_meV_per_atom": 68, "magnetic_order": "none"}, "notes_on_the_results": {"notes": ["The plasma frequency is 3.20 eV along b, 2.56 along c and 2.54 along a, with a root mean square of 2.78. On their own k-mesh, these sums have 0.54 states per eV and atom at the Fermi level.", "The resistivity times λ is 15.8 × 10⁻¹⁶ Ω m² along b, 21.7 along a and 22.5 along c, with a harmonic mean of 19.5."]}, "run_times": {"this_property": ["r²SCAN single point with band energies, 7 runs (16 atoms, 192 k-points): from 7 s (bands at 68 k-points) to 35 s (bands at 320 k-points) on 16 vCPUs (AMD EPYC), summing to 2.8 min.", "BoltzTraP2, band interpolation and Boltzmann transport, 4 runs (16 atoms, 9 bands): from 3 s (68 irreducible k-points) to 7 s (1,072 irreducible k-points) on 4 vCPUs (AMD EPYC), summing to 17 s.", "Together these used 45 vCPU-minutes."]}}